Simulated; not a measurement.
{"reaction": "Ti(CH3)Cl3 + AlH(CH3)2 → TiH(CH3)Cl2 + Al(CH3)2Cl", "what": "Exchange of ligands in the gas: Cl on Ti changes places with H on the Al of AlH(CH3)2.", "about": "One reaction of two uncharged molecules in the gas. The first is a precursor for atomic layer or chemical vapour deposition, a fragment of one or the product of its earlier exchanges, and the other a co-reactant, etchant, by-product or radical that it may meet. Such reactions run where doses overlap, and are only analogues of those on a surface. The reaction was listed by rule, so the same pair may react faster in another way, and its molecules may never have been made. Each is taken as a monomer, though some, such as BH3 and many of Al's, dimerise. Formulas show which atoms are joined, and no multiple bonds.", "method": {"program": "PySCF 2.15.1, in Gaussian basis sets with density fitting. Elements beyond Kr have scalar-relativistic core potentials, and lighter ones no relativity.", "search": "The learned potential OrbMol-v2 searched each molecule's shapes, conformers and spins. It sought the path from random guesses with the bonds half made, and by drawing the free molecules together, and followed each saddle down on both sides. Isomers of one complex are taken to interconvert freely.", "structures": "The lowest few forms of each molecule and the lowest path's saddles were relaxed in ωB97X-D3(BJ), in def2-TZVP with def2-SVP on C and H. So were that path's intermediates, and the reactants' complex and the deepest one where the potential binds them by over 34 kJ/mol, in one whole spin. That functional also gave the harmonic vibrations (by finite differences), the dipoles, the Mayer bond orders and the Hirshfeld charges, whose free atoms are spherical, spin-restricted Hartree–Fock ones.", "energies": "Single points on those structures in def2-TZVPD, with no counterpoise correction. ωB97M-V is the main method, and each molecule has the spin that is lowest in it. Open shells are unrestricted, and so is a singlet saddle, pair's complex or molecule with a partly filled d shell, where ωB97X-D3(BJ) finds that lower. Those states were tested for stability only in that functional, from which the others start. The d⁰ molecules of Cr, Ru and Os were tested too, unless a doubt says otherwise, but are taken as open shells only where all four functionals prefer that by 8 kJ/mol or more, since exact exchange favours it. Other singlet molecules are restricted and untested. r²SCAN has no exact exchange, and usually puts barriers too low. Spin–orbit coupling is left out, but for the levels of free O, OH and halogen atoms, which are from separate first-order PBE0 runs in our DFT code.", "CCSD(T)": "On restricted Hartree–Fock orbitals with a frozen core, in def2-TZVPP, plus MP2's change on going to def2-QZVPP. It isn't extrapolated to a complete basis. Transition metals' outer s and p shells, and the d shells of Ga to Br and In to I, are correlated in these valence bases with no counterpoise correction, which overbinds their saddles and complexes (by up to 26 kJ/mol, or 39%, in a few tests in MP2).", "thermal_terms": "Ideal gases at 1 bar, of rigid rotors with unscaled harmonic vibrations, each in one conformer. The entropy of modes under about 100 cm⁻¹ is damped by Grimme's formula. All the methods share these terms.", "rates": "Transition-state theory from the free reactants over each saddle, with Eckart's tunnelling. That is in series with their meeting, as hard spheres 5 Å across, and with the products' parting, by detailed balance with such a meeting (or for a single product, with its falling apart at kT/h). They're forward rates, in the limit of high pressure, with any complex in a steady state. An error of 10 kJ/mol changes one eightfold at 300 °C. The shared entropies' error can be tenfold too, and isn't in the spread."}, "known_errors": ["Against measurements on small molecules, ωB97M-V missed three of our five marks. Its reaction enthalpies are off by 7 kJ/mol on average (8%) in 27 cases with no transition metal, which passed, and by 20 (24%) in 14 with one, which missed. Its 16 rates of abstraction are off threefold on average, which passed. Its 12 other rates are off twentyfold, and their changes between like cases by 106%, which missed. The worst are its only two of transition metals: Ti(NMe2)4 with NH3 is ten million times too slow, for no known reason, and Fe(CO)4 with H2, which changes spin, 20,000 times too fast. Its 20 activation energies are off by 7 kJ/mol (42%), which missed. In that order CCSD(T), which lacks that Ti case, is off by 6%, 16%, elevenfold, eightfold and 21%. Four more cases have no calculated rate. Nearly all the rates are of silanes and germanes, and none is of Mo, W, Ru, Rh or Ir, nor of an exchange between centres, a silylation, an addition to an oxo or a transfer of O.", "In 47 random cases with a rate, most of them small, a separate search from other random starts gave one over ten times higher in 1 (2%), by 300,000 times, and over ten times lower in 2.", "DFT refines only the potential's lowest saddle for a stage, unless that fails. "], "molecules": {"Ti(CH3)Cl3": {"spin": "singlet", "reacting_bonds": ["Ti–Cl 2.17 Å, order 1.15"], "dipole_D": 1.74, "symmetry_number": 3}, "AlH(CH3)2": {"spin": "singlet", "reacting_bonds": ["Al–H 1.59 Å, order 0.94"], "charges_e": ["Al +0.55"], "dipole_D": 0.75, "symmetry_number": 2}, "TiH(CH3)Cl2": {"spin": "singlet", "reacting_bonds": ["Ti–H 1.68 Å, order 0.97"], "dipole_D": 1.76, "symmetry_number": 1}, "Al(CH3)2Cl": {"spin": "singlet", "reacting_bonds": ["Al–Cl 2.11 Å, order 1.14"], "charges_e": ["Al +0.58"], "dipole_D": 2.18, "symmetry_number": 2}}, "reaction_enthalpy_at_298_K_kJ_mol": {"ωB97M-V": 10.3, "PW6B95-D3(BJ)": 20.1, "PBE0-D3(BJ)": 20.8, "r²SCAN-D4": 26.4, "CCSD(T)": 22.6, "range": "16.1 kJ/mol, 80% of their mean size", "signs": "agree"}, "of_which_zero_point_kJ_mol": -1.4, "reaction_entropy_at_298_K_J_mol_K": 17.5, "ωB97M-V_reaction_free_energy_at_1_bar_kJ_mol": {"100 °C": 3.9, "200 °C": 2.3, "300 °C": 0.6, "400 °C": -1.0}, "paths": [{"whole_spin": "singlet", "tries": 64, "path": "The lowest found. A lower one may exist.", "stages": [{"no_barrier": "On the potential the free reactants can fall together into an intermediate with both the old and the new bonds with no barrier. ωB97X-D3(BJ) single points at 20 places on that approach, from +2 to -117 kJ/mol over those molecules in their lowest spins, show none over 4 kJ/mol, though one between two of them wouldn't show, and that functional and basis tend to bind more than ωB97M-V does."}, {"no_barrier": "On the potential the free products can fall together into an intermediate with both the old and the new bonds with no barrier. ωB97X-D3(BJ) single points at 22 places on that approach, from +2 to -135 kJ/mol over those molecules in their lowest spins, show none over 4 kJ/mol, though one between two of them wouldn't show, and that functional and basis tend to bind more than ωB97M-V does."}], "lowest_complexes_found": [{"what": "an intermediate with both the old and the new bonds", "enthalpy_over_the_free_reactants_at_298_K_kJ_mol": {"ωB97M-V": -87.5, "PW6B95-D3(BJ)": -92.4, "PBE0-D3(BJ)": -94.8, "r²SCAN-D4": -88.4, "range": "7.3 kJ/mol, 8% of their mean size", "signs": "agree"}, "entropy_at_298_K_J_mol_K": -174.5, "parting": ["Ti–Cl 2.44 Å, order 0.59", "Al–H 1.72 Å, order 0.38"], "forming": ["Ti–H 1.77 Å, order 0.56", "Al–Cl 2.25 Å, order 0.66"], "other_bonds_between_the_two": ["Ti–Al 2.98 Å, order 0.22"], "charge_on_the_first_reactants_atoms_e": -0.02}, {"what": "the reactants' complex", "enthalpy_over_the_free_reactants_at_298_K_kJ_mol": {"ωB97M-V": -41.9, "PW6B95-D3(BJ)": -54.3, "PBE0-D3(BJ)": -57.9, "r²SCAN-D4": -56.7, "range": "16.0 kJ/mol, 30% of their mean size", "signs": "agree"}, "entropy_at_298_K_J_mol_K": -178.3, "parting": ["Ti–Cl 2.17 Å, order 1.22", "Al–H 1.66 Å, order 0.43"], "forming": ["Ti–H 1.81 Å, order 0.51", "Al–Cl 3.83 Å, order 0.00"], "other_bonds_between_the_two": ["Ti–Al 2.81 Å, order 0.29", "C–Al 2.18 Å, order 0.45", "H–Al 2.00 Å, order 0.14"], "charge_on_the_first_reactants_atoms_e": 0.0}]}], "rates": {"no_saddle": "The methods enter only by the reaction's free energy, so their agreement says nothing of the rate's error.", "°C": [100, 200, 300, 400], "log10_rate_constant_cm3_per_molecule_and_s": {"ωB97M-V": [-10.2, -9.9, -9.7, -9.6], "PW6B95-D3(BJ)": [-11.4, -10.8, -10.4, -10.2], "PBE0-D3(BJ)": [-11.5, -10.9, -10.5, -10.2], "r²SCAN-D4": [-12.3, -11.5, -11.0, -10.6], "CCSD(T)": [-11.8, -11.1, -10.6, -10.3], "range": [2.1, 1.6, 1.3, 1.0]}, "ωB97M-V_log10_chance_per_collision": [-0.7, -0.5, -0.4, -0.3], "ωB97M-V_limited_at_300_°C_by": "the products' parting, so this is only a ceiling, and the need to line up can make the real rate far lower"}, "run_times": ["search over shapes, conformers and spins, with the learned potential OrbMol-v2, 4 runs (8 to 10 atoms): 15 to 28 s each on 4 vCPUs (AMD EPYC, Intel Xeon).", "ωB97X-D3(BJ) relaxations and vibrations, and single points in four functionals, in PySCF, 2 runs (8 atoms): 135 to 237 s each on 8 vCPUs (AMD EPYC).", "ωB97X-D3(BJ) relaxations and vibrations, and single points in four functionals, in PySCF, 2 runs (10 atoms): 106 to 141 s each on 4 vCPUs (AMD EPYC).", "search for a reaction's path, with the learned potential OrbMol-v2 (18 atoms): 342 s on 16 vCPUs (AMD EPYC).", "ωB97X-D3(BJ) single points along a path, in PySCF, 2 runs (18 atoms): 446 to 488 s each on 8 vCPUs (AMD EPYC, Intel Xeon).", "ωB97X-D3(BJ) relaxation of a complex, its vibrations, and single points in four functionals, in PySCF, 2 runs (18 atoms): 1,272 to 1,598 s each on 8 vCPUs (AMD EPYC).", "CCSD(T) in a triple-zeta basis, and MP2 in that and a quadruple-zeta one, in PySCF, 3 runs (8 to 10 atoms): 167 to 796 s each on 8 vCPUs (AMD EPYC).", "CCSD(T) in a triple-zeta basis, and MP2 in that and a quadruple-zeta one, in PySCF (10 atoms): 158 s on 4 vCPUs (AMD EPYC)."]}